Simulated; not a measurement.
{"material": "LiPd2Sn", "structure_type": "space group Fm-3m", "space_group": "Fm-3m (225)", "method": "Plane-wave PAW DFT, on a perfect, fully ordered crystal. r²SCAN, PBEsol and RPBE each relaxed it at 0 K within its space group, and searched its primitive cell for a lower electronic or magnetic state. Each keeps its own lattice. The main method is r²SCAN, whose lattice and moments any further method takes, with no such search. Spin–orbit coupling is left out unless it's named. The values are thermal means at 295 K over the interpolated bands' Fermi surface, of both spins. ρλ is the resistivity times the mean free path if every state has the same path, and at equal specularity and reflection a lower one usually means that walls and grain boundaries cost less. Its mean is that of the mean conductivity. The ballistic conductance is per area of the named plane. Sheets are counted in the double-zone scheme where the space group sticks bands together. These values have no lab check of their own.", "conventional_cell_by_method": {"r²SCAN": {"a_A": 6.2938}, "PBEsol": {"a_A": 6.2515}, "RPBE": {"a_A": 6.4125}}, "primitive_cell_in_r²SCAN": {"vectors_A": [[0.0, 3.1469, 3.1469], [3.1469, 0.0, 3.1469], [3.1469, 3.1469, 0.0]], "fractional_sites": [["Li", 0.0, 0.0, 0.0], ["Pd", 0.25, 0.25, 0.25], ["Pd", 0.75, 0.75, 0.75], ["Sn", 0.5, 0.5, 0.5]]}, "doubts": ["Some of these results are doubtful; see the notes after them."], "by_method": {"r²SCAN": {"rho_lambda_1e-16_ohm_m2": 8.28, "ballistic_conductance_1e15_S_m2": {"(001)": 0.908, "(110)": 0.899, "(111)": 0.917, "mean over all planes": 0.906}, "area_of_both_spins_per_A2": 36.9, "mean_speed_1e5_m_s": 9.82, "states_per_eV_and_atom": 0.371}, "PBEsol": {"rho_lambda_1e-16_ohm_m2": 8.17, "ballistic_conductance_1e15_S_m2": {"(001)": 0.92, "(110)": 0.912, "(111)": 0.928, "mean over all planes": 0.918}, "area_of_both_spins_per_A2": 37.4, "mean_speed_1e5_m_s": 9.27, "states_per_eV_and_atom": 0.392}, "RPBE": {"rho_lambda_1e-16_ohm_m2": 8.63, "ballistic_conductance_1e15_S_m2": {"(001)": 0.876, "(110)": 0.861, "(111)": 0.877, "mean over all planes": 0.869}, "area_of_both_spins_per_A2": 35.4, "mean_speed_1e5_m_s": 8.92, "states_per_eV_and_atom": 0.414}, "r²SCAN with spin–orbit coupling": {"rho_lambda_1e-16_ohm_m2": 8.3, "ballistic_conductance_1e15_S_m2": {"(001)": 0.904, "(110)": 0.896, "(111)": 0.915, "mean over all planes": 0.903}, "area_of_both_spins_per_A2": 36.8, "mean_speed_1e5_m_s": 9.73, "states_per_eV_and_atom": 0.374}, "LAK": {"rho_lambda_1e-16_ohm_m2": 8.27, "ballistic_conductance_1e15_S_m2": {"(001)": 0.907, "(110)": 0.899, "(111)": 0.919, "mean over all planes": 0.907}, "area_of_both_spins_per_A2": 37.0, "mean_speed_1e5_m_s": 10.0, "states_per_eV_and_atom": 0.363}, "TASK": {"rho_lambda_1e-16_ohm_m2": 8.27, "ballistic_conductance_1e15_S_m2": {"(001)": 0.91, "(110)": 0.899, "(111)": 0.918, "mean over all planes": 0.907}, "area_of_both_spins_per_A2": 37.0, "mean_speed_1e5_m_s": 10.6, "states_per_eV_and_atom": 0.342}, "HSE06": {"rho_lambda_1e-16_ohm_m2": 8.31, "ballistic_conductance_1e15_S_m2": {"(001)": 0.903, "(110)": 0.894, "(111)": 0.915, "mean over all planes": 0.903}, "area_of_both_spins_per_A2": 36.8, "mean_speed_1e5_m_s": 11.4, "states_per_eV_and_atom": 0.316}}, "mean_rho_lambda": {"range_across_methods_as_percent_of_their_mean": 5.5, "over_copper's_in_the_same_functional": {"r²SCAN": 1.26, "PBEsol": 1.25, "RPBE": 1.25, "r²SCAN with spin–orbit coupling": 1.26, "LAK": 1.25, "TASK": 1.26, "HSE06": 1.26}}, "sheets_in_r²SCAN_at_0_K_with_at_least_1_percent_of_the_area": [{"copies": 1, "form": "open", "percent_of_the_area": 46.0, "mean_speed_1e5_m_s": 9.24}, {"copies": 1, "form": "open", "percent_of_the_area": 33.0, "mean_speed_1e5_m_s": 8.52}, {"copies": 1, "form": "closed, around holes", "percent_of_the_area": 21.0, "mean_speed_1e5_m_s": 13.0}], "percent_of_the_projected_states_within_0.1_eV_of_the_Fermi_level_in_r²SCAN": {"Li s": 2, "Li p": 2, "Pd s": 9, "Pd p": 3, "Pd d": 44, "Sn s": 4, "Sn p": 36}, "notes_on_the_results": {"doubts": ["In r²SCAN, PBEsol and r²SCAN with spin–orbit coupling the program warned that its phonons hadn't converged with their meshes.", "Its lattice has imaginary harmonic phonons at 295 K in PBEsol, of up to 0.59i meV. Whether the real crystal keeps this structure wasn't calculated."]}, "run_times": ["r²SCAN relaxation of the crystal, with a search for lower electronic states, in the DFT code (4 atoms): 21 s on 32 vCPUs (AMD EPYC).", "PBEsol relaxation of the crystal, with a search for lower electronic states, in the DFT code (4 atoms): 92 s on 32 vCPUs (Intel Xeon).", "RPBE relaxation of the crystal, with a search for lower electronic states, in the DFT code (4 atoms): 17 s on 32 vCPUs (AMD EPYC).", "r²SCAN Fermi surface, in the DFT code (4 atoms): 10 s on 16 vCPUs (AMD EPYC).", "PBEsol Fermi surface, in the DFT code (4 atoms): 10 s on 16 vCPUs (Intel Xeon).", "RPBE Fermi surface, in the DFT code (4 atoms): 10 s on 16 vCPUs (Intel Xeon).", "r²SCAN with spin–orbit coupling Fermi surface, in the DFT code (4 atoms): 21 s on 16 vCPUs (Intel Xeon).", "LAK Fermi surface, in the DFT code (4 atoms): 17 s on 16 vCPUs (Intel Xeon Platinum 8259CL).", "TASK Fermi surface, in the DFT code (4 atoms): 19 s on 16 vCPUs (Intel Xeon).", "HSE06 Fermi surface, in the DFT code (4 atoms): 20 s on 16 vCPUs (Intel Xeon)."]}